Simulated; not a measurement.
{"series": "The slip by 1/6[1 1 -2] on (1 1 1), in the glide set in zinc-blende ZnSe, by biaxial strain", "what_changes": "the biaxial strain", "about": "These values are gathered from the members' own records, and the series may have further members that aren't given here. A pair of members is compared in the methods that have both. The methods disagree on it if two put it in opposite orders, each by more than any stated margin, and it's otherwise too close to tell if one is within that margin. Signs are counted likewise. A percentage is null where the mean size is within the margin. Agreement between methods doesn't show that they're right.", "quantities": [{"quantity": "the highest energy on the straight path, in mJ/m²", "methods_and_checks": [{"for": ["−2% of biaxial strain", "+2% of biaxial strain"], "about": "r²SCAN relaxed a member in the DFT code, with plane waves and PAW, and any other functional is a single point on that structure, scaled to its own volume but for HSE06 and TASK. The strain lies in the fault's plane, and the crystal is free along the normal. The energy of slip hasn't been checked against measurements. The effect of strain or of carriers hasn't been checked against measurements."}, {"for": ["none"], "about": "r²SCAN relaxed a member in the DFT code, with plane waves and PAW, and any other functional is a single point on that structure, scaled to its own volume but for HSE06 and TASK. The energy of slip hasn't been checked against measurements."}], "members": [{"member": "−2% of biaxial strain", "r2SCAN": 781.0, "HSE06": 772.0, "PBEsol": 811.0, "LDA": 884.0}, {"member": "none", "r2SCAN": 714.0, "HSE06": 708.0, "PBEsol": 750.0, "LDA": 821.0}, {"member": "+2% of biaxial strain", "r2SCAN": 641.0, "HSE06": 636.0, "PBEsol": 679.0, "LDA": 747.0}], "agreement": {"margin": 5.0, "all methods": {"on_each_member's_sign": {"agree": 3, "disagree": 0}, "on_each_pair's_order": {"agree": 3, "disagree": 0}}, "HSE06 against r2SCAN": {"on_each_member's_sign": {"agree": 3, "disagree": 0}, "on_each_pair's_order": {"agree": 3, "disagree": 0}, "mean_difference": -6.67, "mean_absolute_difference_as_percent_of_the_mean_size": 0.9, "mean_absolute_difference_in_changes_between_members_as_percent_of_their_mean_size": 2.9}, "PBEsol against r2SCAN": {"on_each_member's_sign": {"agree": 3, "disagree": 0}, "on_each_pair's_order": {"agree": 3, "disagree": 0}, "mean_difference": 34.7, "mean_absolute_difference_as_percent_of_the_mean_size": 4.9, "mean_absolute_difference_in_changes_between_members_as_percent_of_their_mean_size": 5.7}, "LDA against r2SCAN": {"on_each_member's_sign": {"agree": 3, "disagree": 0}, "on_each_pair's_order": {"agree": 3, "disagree": 0}, "mean_difference": 105.0, "mean_absolute_difference_as_percent_of_the_mean_size": 14.8, "mean_absolute_difference_in_changes_between_members_as_percent_of_their_mean_size": 2.9}}}]}